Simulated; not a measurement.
{"title": "Ordered monolayers of R–SH (R = ethyl) on bare Al(111)", "method": "Plane-wave PAW DFT in VASP 6.6.1, at 0 K with no vibrations. rev-vdW-DF2 relaxed the structures, and r²SCAN+rVV10, optB88-vdW and BEEF-vdW are single points on those. The three vdW-DFs use VASP's recommended PAW datasets at 500 eV, and r²SCAN+rVV10 harder ones at 600 eV. The single points have real-space projectors, a dipole correction and on a metal a finer mesh of k-points than the relaxations. Smearing is Gaussian, of 0.15 eV on a metal and otherwise 0.03, and energies are extrapolated to none. At each density, rigid molecules with extended chains were packed from random starts, the learned potential PET-MAD-S with D3 relaxed and varied the best of those, and DFT relaxed the lowest few. The free molecule is the lowest of up to four conformers, with its chain extended.", "known_errors": "This kind of calculation missed our marks against measured monolayers, each of which was compared at its measured density, or else at the one with the lowest energy per molecule. For 33 layers the change of work function was off by 0.5 to 0.6 eV (69 to 87%, by the functional), mostly too negative, which is about as poor as guessing one value. Only 8 of those were measured from a clean face, and there rev-vdW-DF2 was off by 0.4 eV (56%). The tilts of 22 were off by 23° (109%), mostly too large. The thicknesses of 13 were off by 18%, and the densities of 18 by 19%, both mostly too small. The energies are unchecked. A second, harder search of 55 random layers found a packing over 0.1 eV lower for 3 of them, by up to 0.3 eV (16%). It moved their changes of work function, which depend strongly on the packing, by about 0.14 eV (12%) on average, and by up to 1.6 eV. Finer k-points moved 16 layers' energies by at most 0.02 eV (0.3% on average). The layer is a perfect crystal with at most three molecules in its cell, on a flat face. So small a cell can space the heads unevenly, which overstates a layer's crowding. A real layer has disordered chains, domains and pinholes, and may rebuild the face, as thiolates do on Cu, Ag and Au by binding adatoms. The search started from the stated form of the head, with acidic protons free to move, so another form may be lower. No barrier to forming the layer, or to its falling apart, was calculated. The energies leave out the entropy that a gas loses on binding, and any solvent, so they don't by themselves say which density forms. ", "face": {"name": "bare Al(111)", "made": "The slab was cut from the bulk crystal, with 4 atomic layers. The lowest 2 are held at the bulk's places. It keeps the lattice constants of r²SCAN+rVV10, and was relaxed again in each layer's own cell.", "known_error": "This slab is thin: in single points with six more planes, three layers bound 0.05 to 0.14 eV (3 to 4%) more weakly, and their changes of work function were up to 0.1 eV (8%) more negative."}, "molecule": {"formula": "C₂H₆S", "smiles": "SCC", "R": "ethyl"}, "equation": "R–SH → RS* + ½ H₂", "notation": "* marks what is on the face, and a negative energy is downhill from the clean face and the gas. A tilt is from the face's normal, and the thickness runs from the clean face's highest atom to each molecule's highest, both other than H, and is averaged over the cell's molecules. The change of work function is that of the vacuum level over the face, against that under the slab.", "layers": [{"molecules_per_nm²": 4.84, "area_per_molecule_Å²": 20.7, "molecules_in_the_cell": 1, "k_points": "10×10", "energy_of_the_equation_per_molecule_eV": {"rev-vdW-DF2": -1.27, "r²SCAN+rVV10": -1.22, "optB88-vdW": -1.36, "BEEF-vdW": -1.06}, "energy_per_area_in_rev-vdW-DF2_eV_per_nm²": -6.2, "change_of_work_function_eV": {"rev-vdW-DF2": -0.94, "r²SCAN+rVV10": -1.04, "optB88-vdW": -0.88, "BEEF-vdW": -0.86}, "work_function_of_the_clean_slab_eV": {"rev-vdW-DF2": 4.29, "r²SCAN+rVV10": 4.2, "optB88-vdW": 4.26, "BEEF-vdW": 4.32}, "thickness_Å": 4.3, "each_molecule's_bonds_to_the_face_Å": ["S–Al 2.44, S–Al 2.45"], "packings_relaxed_with_the_potential": 49, "DFT's_other_packings_above_it_eV_per_molecule": [0.02, 0.03]}, {"molecules_per_nm²": 4.15, "area_per_molecule_Å²": 24.1, "molecules_in_the_cell": 2, "k_points": "4×9", "energy_of_the_equation_per_molecule_eV": {"rev-vdW-DF2": -1.27, "r²SCAN+rVV10": -1.21, "optB88-vdW": -1.35, "BEEF-vdW": -1.07}, "energy_per_area_in_rev-vdW-DF2_eV_per_nm²": -5.3, "change_of_work_function_eV": {"rev-vdW-DF2": -0.94, "r²SCAN+rVV10": -1.04, "optB88-vdW": -0.89, "BEEF-vdW": -0.85}, "work_function_of_the_clean_slab_eV": {"rev-vdW-DF2": 4.23, "r²SCAN+rVV10": 4.15, "optB88-vdW": 4.21, "BEEF-vdW": 4.27}, "thickness_Å": 4.3, "each_molecule's_bonds_to_the_face_Å": ["S–Al 2.42, S–Al 2.45", "S–Al 2.45, S–Al 2.45"], "packings_relaxed_with_the_potential": 63, "DFT's_other_packings_above_it_eV_per_molecule": [0.1, 0.1]}, {"molecules_per_nm²": 3.63, "area_per_molecule_Å²": 27.6, "molecules_in_the_cell": 1, "k_points": "8×8", "energy_of_the_equation_per_molecule_eV": {"rev-vdW-DF2": -1.3, "r²SCAN+rVV10": -1.28, "optB88-vdW": -1.38, "BEEF-vdW": -1.12}, "energy_per_area_in_rev-vdW-DF2_eV_per_nm²": -4.7, "change_of_work_function_eV": {"rev-vdW-DF2": -0.86, "r²SCAN+rVV10": -0.95, "optB88-vdW": -0.82, "BEEF-vdW": -0.77}, "work_function_of_the_clean_slab_eV": {"rev-vdW-DF2": 4.25, "r²SCAN+rVV10": 4.17, "optB88-vdW": 4.23, "BEEF-vdW": 4.29}, "thickness_Å": 3.8, "each_molecule's_bonds_to_the_face_Å": ["S–Al 2.44, S–Al 2.45"], "packings_relaxed_with_the_potential": 53, "DFT's_other_packings_above_it_eV_per_molecule": [0.02, 0.06]}], "between_the_densities": {"molecules_per_nm²_with_the_lowest_energy_per_molecule": {"rev-vdW-DF2": 3.63, "r²SCAN+rVV10": 3.63, "optB88-vdW": 3.63, "BEEF-vdW": 3.63}, "one_density_is_within_0.05_eV_of_the_lowest_in_every_method": true, "energy_of_each_added_molecule_eV": {"from 3.63 to 4.15 per nm²": {"rev-vdW-DF2": -1.0, "r²SCAN+rVV10": -0.8, "optB88-vdW": -1.2, "BEEF-vdW": -0.8}, "from 4.15 to 4.84 per nm²": {"rev-vdW-DF2": -1.3, "r²SCAN+rVV10": -1.3, "optB88-vdW": -1.4, "BEEF-vdW": -1.0}}, "note": "An added molecule's energy is a small difference between two layers, which magnifies their errors several times."}, "structure_of_one_layer": {"molecules_per_nm²": 4.84, "cell_Å": [[-4.23, -2.442, 0.0], [0.0, -4.885, 0.0], [0.0, 0.0, 30.0]], "atoms_Å": ["Al -2.82 -3.26 1.00 held", "Al -1.41 -4.07 3.30 held", "Al -0.03 0.02 5.86", "Al -2.70 -3.33 7.91", "Al -1.41 -0.81 1.00 held", "Al 0.00 -1.63 3.30 held", "Al -2.81 -4.92 5.67", "Al -1.29 -0.91 8.28", "Al 0.00 -3.26 1.00 held", "Al -2.82 -1.63 3.30 held", "Al -1.38 -2.43 5.67", "Al 0.15 -3.30 8.28", "S -0.79 0.48 10.24", "C 0.48 -0.16 11.42", "C -0.15 -1.10 12.44", "H 1.27 -0.66 10.84", "H 0.92 0.73 11.90", "H -0.92 -0.59 13.04", "H 0.63 -1.47 13.13", "H -0.61 -1.97 11.94"]}, "run_times": ["rev-vdW-DF2 relaxation of a molecule in VASP, with the learned potential PET-MAD-S choosing the steps, 3 runs (2 to 9 atoms): 160 to 535 s each on 8 vCPUs (AMD EPYC, Intel Xeon).", "single points of a molecule in VASP, in rev-vdW-DF2, optB88-vdW, BEEF-vdW, 2 runs (2 to 9 atoms): 206 to 409 s each on 8 vCPUs (AMD EPYC).", "single points of a molecule in VASP, in r²SCAN+rVV10, 2 runs (2 to 9 atoms): 183 to 461 s each on 8 vCPUs (AMD EPYC).", "search over packings with the learned potential PET-MAD-S and D3, 2 runs (20 to 24 atoms): 104 to 109 s each on 16 vCPUs (AMD EPYC, Intel Xeon).", "rev-vdW-DF2 relaxation in VASP, with the learned potential PET-MAD-S choosing the steps, 17 runs (12 to 44 atoms): 240 to 1,337 s each on 16 vCPUs (AMD EPYC, Intel Xeon).", "single points in VASP, in rev-vdW-DF2, optB88-vdW, BEEF-vdW, 10 runs (12 to 44 atoms): 315 to 1,046 s each on 16 vCPUs (AMD EPYC, Intel Xeon).", "single points in VASP, in r²SCAN+rVV10, 6 runs (12 to 44 atoms): 421 to 1,666 s each on 32 vCPUs (AMD EPYC, Intel Xeon).", "single points in VASP, in rev-vdW-DF2, with spin, 3 runs (20 to 44 atoms): 321 to 696 s each on 16 vCPUs (AMD EPYC, Intel Xeon).", "search over packings with the learned potential PET-MAD-S and D3 (44 atoms): 194 s on 32 vCPUs (AMD EPYC)."]}